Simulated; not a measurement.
{"material": "Pm-3m NbRh₃(111) on R-3m MgB₉N(0001)", "family": "metals on semiconductors and insulators", "design": {"substrate": "MgB9N", "film": "NbRh3", "fit": 1}, "method": "One abrupt interface between two stoichiometric slabs in vacuum, at 0 K, with the film strained to the substrate. Indices are on the axes of each space group's standard setting. Each crystal was relaxed beforehand in r²SCAN+rVV10 in VASP. The learned potential PET-MAD ranked its faces and endings, and with D3 chose the arrangement, and but for magnetic metals and some other magnets set the film's thinning and inner displacements and each slab's far face, which DFT holds as they are. r²SCAN+rVV10 in our DFT code (PAW, 480 eV, dipole correction) relaxed up to 6 Å on each side of the interface, and the same atoms of each slab alone, for up to three pairs of endings. The values are those of the pair with the highest work of separation less the cost of its two cuts, which is the potential's less what the bare slabs gain in DFT. Band edges are those of the unstrained bulk crystals in HSE06, plus any spin–orbit shift from r²SCAN in VASP, lined up by the atoms' potentials in each slab's middle, and followed to the interface along any field there.", "check_against_measurements": {"summary": "The barriers were compared with published measurements on 249 pairs, whatever face was measured and with a pair's two barriers related by its measured gap, and were 0.45 eV off for electrons and 0.53 for holes (root mean square), with the largest misses on wide gaps. Their differences between two substrates under one metal beat predicting none, though for electrons only narrowly without the gaps of over 5 eV, but those between two metals on one substrate didn't: they were 0.44 eV off against 0.38, though 70% of those measured at 0.2 eV or more had the right sign. The works were compared with those of 62 pairs, mostly from liquid drops on ceramics or glass and then raised by 28% (the median by which the solid metals' calculated surface energies exceed their liquids' measured surface tensions), and were 0.76 J/m² too high on average, most of all on nitrides, SiC and diamond, and their differences were worse than predicting none (1.04 against 0.54 J/m²). The dipole is unchecked. Where two metals' barriers were calculated to differ by 0.65 eV or more, the measured difference was typically a third of that, so a ranking of metals is the calculation's, and may not hold in real contacts. The 25 electron barriers that were calculated at 0.6 eV or less, with 1.5 eV or more for holes, were 0.5 eV too low on average. About a fifth of the library was added after this comparison: most of its magnets, ordered alloys and semimetals, every crystal of over 24 atoms, and those with Pr, Nd or a noble gas. Eleven electron barriers with those metals, seven of them Cr's, were then 0.77 eV off, or 0.43 without Cr on BN, which was 2.2 eV too low. Three more were stopped unfinished.", "properties": {"electron barrier": {"bar": "missed, with an error in a change of substrate of 0.63 eV, against a bar of 0.40 and 1.31 for predicting no change", "least_change_taken_as_resolved": "0.65 eV"}, "hole barrier": {"bar": "missed, with an error in a change of substrate of 0.80 eV, against a bar of 0.40 and 1.71 for predicting no change", "least_change_taken_as_resolved": "0.8 eV"}}, "failed": {"a barrier's change between two metals on one substrate": "an error of 0.44 eV, against a bar of 0.40 and 0.38 for predicting no change", "work of separation": "an error in a change of 1.04 J/m², against a bar of 0.45 and 0.54 for predicting no change"}}, "known_limit": "Against measurements of liquid metals on crystals with a gap, this method's works of separation did worse than predicting no change. They are those of ideal, clean faces, and can be many times the measured ones, above all on diamond, SiC and nitrides. Our DFT code often warns that a k-mesh, which is shifted off Γ, lacks the crystal's symmetry. For 107 bulk crystals with that warning, the HSE06 gaps were within 0.1 eV of VASP's. Its effect on the slabs is untested.", "warnings": ["Nothing tests how far the two crystals would react in time, or whether this interface could be grown. Other faces, endings or oxygen contents can give very different values."], "caution": "Some of these results are doubtful; see the notes after them.", "substrate": {"formula": "MgB9N", "space_group": "R-3m", "lattice_lengths_A": [5.476, 5.476, 19.963], "face": "(0001)", "cells_in_the_ending": 1, "outer_planes_before_relaxing": "MgB₃, B₃ at 1.4 Å, N at 2.1 Å, B₃ at 2.4 Å", "on_the_relaxed_bare_face": "each element's outermost atom lies at a depth of 0.0 Å for B, 0.0 Å for Mg and 2.1 Å for N", "hse06_gap_eV": 2.35, "r2scan_rvv10_gap_without_spin_orbit_coupling_eV": 1.86, "spin_orbit_coupling_included": false, "bare_ionisation_energy_eV": 5.43, "bare_electron_affinity_eV": 3.08}, "film": {"formula": "NbRh3", "space_group": "Pm-3m", "lattice_lengths_A": [3.86, 3.86, 3.86], "face": "(111)", "cells_in_the_ending": 1, "outer_planes_before_relaxing": "NbRh₃, NbRh₃ at 2.2 Å", "on_the_relaxed_bare_face": "each element's outermost atom lies at a depth of 0.0 Å for Rh and 0.1 Å for Nb", "note": "The lattice lengths are the unstrained crystal's, and the bare levels the strained film's.", "bare_work_function_eV": 5.05}, "fit": "1 cell of NbRh₃(111) on 1 of MgB₉N(0001), with [01-1] along [1-210], in 26.0 Å² and 90 atoms; the film is strained by +0.3% and +0.3% in the plane and +0.0% along its normal", "values": {"electron_barrier_eV": 1.26, "hole_barrier_eV": 1.09, "work_of_separation_J_per_m2": 5.59, "shortest_distance_across_A": 2.2, "interface_dipole_eV": 0.71}, "standard_errors": {}, "definitions": {"electron_barrier_eV": "The substrate's conduction edge less the Fermi level.", "hole_barrier_eV": "The Fermi level less the substrate's valence edge.", "work_of_separation_J_per_m2": "The energy to part the interface into two relaxed slabs, with the film still strained.", "shortest_distance_across_A": "The shortest distance between an atom of the substrate and one of the film.", "interface_dipole_eV": "How far joining raises the film's levels against the substrate's, from where a common vacuum level puts them."}, "search": ["the learned potential PET-MAD, with D3's dispersion, relaxed 32 placings, and has a work of separation of 5.56 J/m² for this one", "MgB₉N ends, before relaxing and in one cell of its face, in MgB₃, B₃ at 1.4 Å, N at 2.1 Å, B₃ at 2.4 Å", "NbRh₃ ends, before relaxing and in one cell of its face, in NbRh₃, NbRh₃ at 2.2 Å"], "other_endings": [], "bonding": "shortest distance across 2.20 Å (Rh–B, the film's atom first); contacts within 1.17 times their covalent radii and 0.7 Å of both atoms' shortest: Rh–B 23.1 per nm² at 2.20–2.21 Å, Rh–Mg 11.6 per nm² at 2.56 Å, Nb–B 11.6 per nm² at 2.65–2.66 Å", "structure": {"cell_A": [[5.476, 0.0, 0.0], [-2.738, 4.742, 0.0], [0.0, 0.0, 44.8]], "symbols": "Mg B B B B B B N B B B B B B N B B B B B B Mg Mg B B B B B B N B B B B B B N B B B B B B Mg Mg B B B B B B N B B B B B B N B B B B B B Mg Nb Rh Rh Rh Nb Rh Rh Rh Nb Rh Rh Rh Nb Rh Rh Rh Nb Rh Rh Rh Nb Rh Rh Rh", "substrate_atoms": 66, "positions_from_the_learned_potential_A": [[5.45, 0.01, 6.71], [3.55, 2.05, 6.81], [1.94, 2.05, 6.82], [2.74, 0.66, 6.82], [-0.87, 2.66, 7.96], [0.87, 2.66, 7.96], [0.0, 4.17, 7.96], [-2.74, 4.74, 8.78], [1.45, 4.0, 9.05], [-1.45, 4.0, 9.04], [0.0, 1.49, 9.05], [4.02, 2.32, 9.66], [1.46, 2.32, 9.66], [2.74, 0.1, 9.66], [2.74, 1.58, 10.01], [0.88, 3.67, 10.71], [-0.88, 3.67, 10.71], [0.0, 2.14, 10.71], [1.87, 4.24, 11.96], [-1.87, 4.24, 11.96], [-0.0, 1.01, 11.96], [2.74, 1.58, 12.1], [-0.0, 3.16, 13.26], [0.87, 0.5, 13.4], [4.6, 0.5, 13.4], [2.74, 3.74, 13.4], [1.85, 1.07, 14.66], [3.62, 1.07, 14.66], [2.74, 2.6, 14.66], [-0.0, 3.16, 15.35], [-1.28, 2.42, 15.69], [1.28, 2.42, 15.69], [-0.0, 4.64, 15.69], [1.28, 0.74, 16.33], [4.19, 0.74, 16.33], [2.74, 3.26, 16.33], [0.0, 0.0, 16.67], [3.62, 2.09, 17.36], [1.85, 2.09, 17.36], [2.74, 0.56, 17.36], [-0.87, 2.66, 18.61], [0.87, 2.66, 18.61], [-0.0, 4.17, 18.61], [0.0, 0.0, 18.75], [2.74, 1.58, 19.91], [0.87, 3.66, 20.06], [-0.87, 3.66, 20.06], [-0.0, 2.16, 20.06], [1.86, 4.24, 21.3], [-1.86, 4.24, 21.3], [-0.0, 1.01, 21.3], [2.74, 1.58, 22.02], [1.46, 0.84, 22.35], [4.02, 0.84, 22.35], [2.74, 3.06, 22.35], [1.29, 3.91, 22.95], [-1.29, 3.9, 22.95], [-0.0, 1.68, 22.95], [0.0, 3.16, 23.16], [0.89, 0.51, 24.05], [4.59, 0.51, 24.05], [2.74, 3.72, 24.05], [1.86, 1.07, 25.38], [3.62, 1.07, 25.38], [2.74, 2.59, 25.38], [0.0, 3.17, 25.12], [0.0, 3.16, 37.99], [2.74, 3.13, 38.09], [1.38, 0.8, 38.09], [4.08, 0.79, 38.09], [2.73, 1.57, 35.99], [-0.0, 1.57, 35.89], [1.37, 3.95, 35.89], [-1.37, 3.95, 35.89], [2.74, 4.74, 33.67], [0.0, 4.74, 33.67], [4.11, 2.37, 33.67], [1.37, 2.37, 33.67], [-0.0, 3.16, 31.4], [2.74, 3.17, 31.48], [1.36, 0.79, 31.48], [4.11, 0.78, 31.48], [2.73, 1.58, 29.32], [-0.0, 1.56, 29.23], [1.39, 3.96, 29.24], [-1.39, 3.96, 29.24], [0.0, 0.0, 26.47], [2.74, 0.02, 27.09], [4.09, 2.36, 27.08], [1.39, 2.36, 27.08]], "relaxed_positions_A": [[5.45, 0.01, 6.71], [3.55, 2.05, 6.81], [1.94, 2.05, 6.82], [2.74, 0.66, 6.82], [-0.87, 2.66, 7.96], [0.87, 2.66, 7.96], [0.0, 4.17, 7.96], [-2.74, 4.74, 8.78], [1.45, 4.0, 9.05], [-1.45, 4.0, 9.04], [0.0, 1.49, 9.05], [4.02, 2.32, 9.66], [1.46, 2.32, 9.66], [2.74, 0.1, 9.66], [2.74, 1.58, 10.01], [0.88, 3.67, 10.71], [-0.88, 3.67, 10.71], [0.0, 2.14, 10.71], [1.87, 4.24, 11.96], [-1.87, 4.24, 11.96], [0.0, 1.01, 11.96], [2.74, 1.58, 12.1], [0.0, 3.16, 13.26], [0.87, 0.5, 13.4], [4.6, 0.5, 13.4], [2.74, 3.74, 13.4], [1.85, 1.07, 14.66], [3.62, 1.07, 14.66], [2.74, 2.6, 14.66], [0.0, 3.16, 15.35], [-1.28, 2.42, 15.69], [1.28, 2.42, 15.69], [0.0, 4.64, 15.69], [1.28, 0.74, 16.33], [4.19, 0.74, 16.33], [2.74, 3.26, 16.33], [0.0, 0.0, 16.67], [3.62, 2.09, 17.36], [1.85, 2.09, 17.36], [2.74, 0.56, 17.36], [-0.87, 2.66, 18.61], [0.87, 2.66, 18.61], [0.0, 4.17, 18.61], [0.0, 0.0, 18.75], [2.74, 1.58, 19.91], [0.87, 3.66, 20.06], [-0.87, 3.66, 20.06], [0.0, 2.16, 20.06], [1.86, 4.23, 21.3], [-1.86, 4.23, 21.3], [-0.0, 1.01, 21.3], [2.74, 1.58, 22.0], [1.46, 0.84, 22.34], [4.02, 0.84, 22.34], [2.74, 3.06, 22.34], [1.29, 3.91, 22.96], [-1.29, 3.91, 22.96], [0.0, 1.67, 22.96], [0.0, 3.16, 23.18], [0.9, 0.52, 24.04], [4.58, 0.52, 24.04], [2.74, 3.71, 24.04], [1.85, 1.07, 25.39], [3.62, 1.07, 25.39], [2.74, 2.61, 25.39], [-0.01, 3.16, 25.14], [0.0, 3.16, 38.07], [2.74, 3.14, 38.17], [1.38, 0.81, 38.17], [4.08, 0.8, 38.17], [2.73, 1.58, 36.07], [-0.0, 1.58, 35.97], [1.37, 3.95, 35.97], [-1.37, 3.95, 35.97], [2.74, 4.74, 33.75], [-0.0, 4.74, 33.75], [4.11, 2.37, 33.75], [1.37, 2.37, 33.75], [-0.0, 3.16, 31.54], [2.74, 3.17, 31.55], [1.36, 0.79, 31.55], [4.11, 0.79, 31.55], [2.73, 1.58, 29.35], [-0.01, 1.57, 29.3], [1.38, 3.96, 29.3], [-1.39, 3.96, 29.29], [-0.01, 0.0, 26.97], [2.73, 0.03, 27.12], [4.08, 2.36, 27.12], [1.39, 2.36, 27.12]], "largest_force_eV_per_A": 0.041}, "notes_on_the_results": {"warnings": ["The slab of MgB₉N carries a field, by which its levels are put 0.23 eV lower at the interface than in its middle. The values are less sure for that.", "Alone, the slab of MgB₉N has states deep in its gap, as a face that isn't fully reconstructed does. Its bare levels, the dipole and the work may therefore be far from a real surface's, and so may the line-up where the crystals hardly bond."]}, "run_times": ["structure search with the learned potential PET-MAD and D3 (90 atoms): 297 s on 16 vCPUs (AMD EPYC).", "r²SCAN+rVV10 potentials and edges of a bulk crystal in our DFT code (22 atoms): 4 s on 16 vCPUs (AMD EPYC).", "HSE06 band edges of a bulk crystal in our DFT code (22 atoms): 10 s on 16 vCPUs (Intel Xeon).", "r²SCAN+rVV10 relaxation of a slab in our DFT code, 3 runs (24 to 90 atoms): 42 to 412 s each on 16 vCPUs (Intel Xeon).", "r²SCAN+rVV10 single point of a slab in our DFT code, 3 runs (24 to 90 atoms): 58 to 277 s each on 16 vCPUs (Intel Xeon)."]}